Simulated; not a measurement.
{"series": "O at the Σ5 (210)[001] symmetric tilt boundary of bcc metals", "what_changes": "the host", "about": "These values are gathered from the members' own records, and the series may have further members that aren't given here. A pair of members is compared in the methods that have both. The methods disagree on it if two put it in opposite orders, each by more than any stated margin, and it's otherwise too close to tell if one is within that margin. Signs are counted likewise. A percentage is null where the mean size is within the margin. Agreement between methods doesn't show that they're right.", "quantities": [{"quantity": "segregation energy, in eV: the guest's lowest form at the boundary less its lowest in the bulk, so negative where it's bound", "methods_and_checks": ["r²SCAN relaxations, from a learned potential's search, with the other methods as single points on those structures, scaled to their own lattices. They're at 0 K, with one guest in a small periodic cell. In our tests on 14 cases in metals, twice the area moved the lowest segregation energy by 0.04 eV on average (6% of the mean size, and at most 0.20 eV), and the change in the work of separation by 0.05 eV on average (5% of the mean size, and at most 0.39 eV). Harder searches on other potentials found a form over 0.05 eV lower, in the bulk or at the boundary, in none of 40 random cases, and on the faces in 1 of 40. This sort missed its lab check, of segregation energies in metals. Differences between guests' enthalpies in one metal were off by 0.43 eV, or 139% of their measured size. The median of three of our higher-energy boundaries stood for a polycrystal. Ours is the lowest site's energy at 0 K, while a measurement is made hot, and averages over many sites."], "members": [{"member": "Mo", "r²SCAN": -2.64, "PBEsol": -2.55, "RPBE": -2.42}, {"member": "W", "r²SCAN": -3.41, "PBEsol": -3.22, "RPBE": -3.11}], "agreement": {"margin": 0.05, "all methods": {"on_each_member's_sign": {"agree": 2, "disagree": 0}, "on_each_pair's_order": {"agree": 1, "disagree": 0}}, "PBEsol against r²SCAN": {"on_each_member's_sign": {"agree": 2, "disagree": 0}, "on_each_pair's_order": {"agree": 1, "disagree": 0}, "mean_difference": 0.14, "mean_absolute_difference_as_percent_of_the_mean_size": 4.6, "mean_absolute_difference_in_changes_between_members_as_percent_of_their_mean_size": 13.0}, "RPBE against r²SCAN": {"on_each_member's_sign": {"agree": 2, "disagree": 0}, "on_each_pair's_order": {"agree": 1, "disagree": 0}, "mean_difference": 0.26, "mean_absolute_difference_as_percent_of_the_mean_size": 8.6, "mean_absolute_difference_in_changes_between_members_as_percent_of_their_mean_size": 10.4}}}, {"quantity": "change in the ideal work of separation, in eV for each guest, when the boundary is parted into two free faces, with the guest in its lowest form on or just under either face", "methods_and_checks": ["r²SCAN relaxations, from a learned potential's search, with the other methods as single points on those structures, scaled to their own lattices. They're at 0 K, with one guest in a small periodic cell. In our tests on 14 cases in metals, twice the area moved the lowest segregation energy by 0.04 eV on average (6% of the mean size, and at most 0.20 eV), and the change in the work of separation by 0.05 eV on average (5% of the mean size, and at most 0.39 eV). Harder searches on other potentials found a form over 0.05 eV lower, in the bulk or at the boundary, in none of 40 random cases, and on the faces in 1 of 40. This sort passed its lab check, of the sign of a guest's effect on cohesion in metals. Most of those measurements are loose, and the size of the change is unchecked."], "members": [{"member": "Mo", "r²SCAN": -2.23, "PBEsol": -2.18, "RPBE": -2.32}, {"member": "W", "r²SCAN": -2.36, "PBEsol": -2.28, "RPBE": -2.46}], "agreement": {"margin": 0.05, "all methods": {"on_each_member's_sign": {"agree": 2, "disagree": 0}, "on_each_pair's_order": {"agree": 1, "disagree": 0}}, "PBEsol against r²SCAN": {"on_each_member's_sign": {"agree": 2, "disagree": 0}, "on_each_pair's_order": {"agree": 1, "disagree": 0}, "mean_difference": 0.065, "mean_absolute_difference_as_percent_of_the_mean_size": 2.8, "mean_absolute_difference_in_changes_between_members_as_percent_of_their_mean_size": 23.1}, "RPBE against r²SCAN": {"on_each_member's_sign": {"agree": 2, "disagree": 0}, "on_each_pair's_order": {"agree": 1, "disagree": 0}, "mean_difference": -0.095, "mean_absolute_difference_as_percent_of_the_mean_size": 4.1, "mean_absolute_difference_in_changes_between_members_as_percent_of_their_mean_size": 7.7}}}]}